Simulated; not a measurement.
{"subject": "a clean grain boundary", "material": "TaN (WC type)", "boundary": "(21-32) twin boundary", "method": "Plane-wave PAW DFT in our DFT code, at 0 K, without vibrations or spin–orbit coupling. The cell is a periodic bicrystal of 68 atoms, with two equivalent boundaries about 14 Å apart. r²SCAN relaxed its atoms (to 0.01 eV/Å, from a shaken start in place of the program's test for saddles) and its third vector, with the other two held at r²SCAN's bulk lattice. The boundary's energy is the bicrystal's excess over the perfect crystal, on the same k-points in the plane. The work of separation is the energy to part one boundary into two faces in 2 times its repeat, so it has no plastic work and no larger reconstruction. The faces are as the cut leaves them, and may keep part of the boundary. They may also be rough, or rebuild within that repeat as they relax. r²SCAN relaxed the faces on a coarser mesh, and their energy is on one as fine as the bicrystal's. Wherever its k-points in the plane aren't the bicrystal's, the work counts from a further single point of the bicrystal on them. The values in PBEsol and RPBE are single points on r²SCAN's structures, scaled evenly to each method's own bulk volume. The bicrystal's mesh has 124 k-points, a Gaussian smearing of 0.15 eV is extrapolated to none, and the smooth cutoff's middle is 510 eV in r²SCAN, 480 eV in PBEsol and 480 eV in RPBE. The search for lower electronic states was on for these energies.", "search": "Potentials only proposed the structures. 4,269 trials, many with annealing, varied the grains' slide and the boundary's number of atoms, in repeats of up to 2 coincidence cells, at the crystal's own composition. Most ran on the learned potential NEP89, and the learned potential PET-MAD ranked the best. The first two searches, which were independent, ended on the same energy. r²SCAN relaxed 4 candidates, and this is the lowest that ended soundly, or the simplest within 0.003 J/m² plus 0.7% of it. The cut is the weaker in r²SCAN of the two weakest that the potential found in 542 trials, in the boundary's own repeat and a larger one. It tried flat and wavy cuts, and others from annealing which side each atom goes to, on a fitted count of broken bonds.", "lab_check": "Our energies of conducting compounds' boundaries have no lab check, as we found no usable measurement.", "our_tests": "These are of samples from all our crystals. Of 62 boundaries searched again, about three times as long and from other seeds, 4 fell by 3 to 5% in energy and no other by over 1%. In 30, grains 1.7 times as thick changed the energy by 1.3% on average (at most 6.5%), and the excess volume by 0.03 Å (10% of its mean). Relaxing 13 again, with no symmetry and the program's own tolerances and test for saddles, left 12 within 0.5%, while one grain of the other transformed. On six, VASP's r²SCAN was within 3% of our DFT code's in the work of separation, and in the energy within 4%, or 0.003 J/m² for a twin of 0.02.", "doubts": ["Its work of separation is an upper bound, as a larger repeat or a further search may find a weaker cut."], "geometry": {"relation": "The upper grain is the lower one turned by 180° about the boundary's normal.", "disorientation_deg": 76, "lower_grain's_directions": {"x": "[2-1-1-3]"}, "r²SCAN_lattice_constants_A": [2.937, 2.937, 2.885], "in_series": ["twins by 180° about the boundary's normal"]}, "boundary_energy_J_m2": {"r²SCAN": 3.367, "PBEsol": 3.46, "RPBE": 2.879}, "work_of_separation_J_m2": {"r²SCAN": 3.81, "PBEsol": 4.04, "RPBE": 3.08}, "agreement": "The methods agree on the sign of the boundary's energy, and span 17% of r²SCAN's value. The methods agree on the sign of the work of separation, and span 25% of r²SCAN's value.", "r²SCAN_plain_faces": {"about": "r²SCAN relaxed the perfect crystal's slab, 14 Å thick or more and in its smallest repeat, at the flat cut on this plane that the potential found weakest. Where the grains' planes differ, it's the mean of their two slabs. The work to those faces is the work of that cleaving less the boundary's energy.", "work_of_cleaving_the_perfect_crystal_J_m2": 6.99, "work_of_separation_to_those_faces_J_m2": 3.62}, "r²SCAN_form": {"about": "A bond joins unlike atoms within 2.78 Å, so any between like atoms go uncounted. An atom is disturbed if its nearest shells, of twelve or more atoms, lie, as a root mean square, over a tenth of the shortest bond from their places in either grain. A hole's radius is the distance from its middle to the nearest nucleus. Counts are for one boundary.", "excess_volume_A3_per_A2": 0.63, "repeat_in_coincidence_cells": 1, "repeat's_area_A2": 26.9, "the_boundary's_plane_is": "no mirror or glide plane", "disturbed_atoms_per_nm2": 55.7, "net_bonds_missing_per_nm2": 26.0, "bonds_cut_in_separation_per_nm2": 16.7, "shortest_distances_A": {"bicrystal": {"N–N": 2.65, "N–Ta": 1.99, "Ta–Ta": 2.76}, "bulk": {"N–N": 2.88, "N–Ta": 2.23, "Ta–Ta": 2.88}}, "roomiest_hole's_radius_A": {"bicrystal": 2.07, "bulk": 1.84}}, "r²SCAN_sites": {"about": "The 12 most disturbed of the boundary's unlike sites, and then the bulk's.", "columns": ["element", "height_over_the_boundary_A", "in_each_repeat", "bonds", "shortest_bond_A", "mean_bond_A", "voronoi_volume_A3", "bader_charge_e"], "rows": [["Ta", 0.37, 1, 3, 2.0, 2.14, 14.2, 1.27], ["Ta", 0.32, 1, 4, 1.99, 2.12, 13.2, 1.5], ["N", -0.79, 1, 5, 1.99, 2.13, 10.6, -1.7], ["N", 1.59, 1, 4, 2.0, 2.14, 12.7, -1.66], ["N", -1.54, 1, 5, 2.09, 2.18, 12.2, -1.63], ["N", 0.74, 1, 5, 2.11, 2.22, 12.6, -1.69], ["Ta", 1.86, 1, 5, 2.15, 2.2, 12.0, 1.45], ["Ta", -1.92, 1, 5, 2.14, 2.25, 12.9, 1.51], ["Ta", -1.18, 1, 6, 2.12, 2.21, 10.8, 1.94], ["N", -2.33, 1, 5, 2.14, 2.19, 12.0, -1.64], ["Ta", 2.62, 1, 6, 2.15, 2.23, 11.1, 1.88], ["N", 2.4, 1, 6, 2.15, 2.23, 10.8, -1.67], ["Ta", "bulk", null, 6, 2.23, 2.23, 10.8, 1.66], ["N", "bulk", null, 6, 2.23, 2.23, 10.8, -1.66]]}, "r²SCAN_other_forms": [{"repeat_in_coincidence_cells": 2, "boundary_energy_J_m2": 3.497, "excess_volume_A3_per_A2": 0.81}, {"repeat_in_coincidence_cells": 1, "boundary_energy_J_m2": 3.605, "excess_volume_A3_per_A2": 0.64}], "r²SCAN_structure": {"about": "The relaxed bicrystal, in Cartesian Å. One boundary lies at z = 14.22, and the other at about 0.", "cell": [[4.116, 0.0, 0.0], [-0.073, 6.543, 0.0], [0.0, 0.0, 28.448]], "atoms": ["Ta 2.90 4.12 0.32", "Ta 2.71 1.14 0.37", "N 0.78 4.65 0.74", "N 0.15 0.87 1.59", "Ta 1.00 2.83 1.86", "N 3.04 3.52 2.40", "Ta 0.06 5.52 2.62", "N 2.10 6.08 3.27", "Ta 3.16 1.52 3.43", "N 1.11 2.20 3.97", "Ta 2.13 4.17 4.24", "N 0.08 4.83 4.76", "Ta 1.16 0.24 5.04", "N 3.21 0.91 5.59", "Ta 0.11 2.87 5.84", "N 2.17 3.53 6.38", "Ta 3.19 5.50 6.65", "N 1.13 6.15 7.18", "Ta 2.21 1.58 7.45", "N 0.16 2.24 7.98", "Ta 1.17 4.20 8.25", "N 3.23 4.87 8.78", "Ta 0.19 0.29 9.04", "N 2.25 0.95 9.57", "Ta 3.27 2.91 9.85", "N 1.21 3.58 10.40", "Ta 2.21 5.55 10.66", "N 0.15 6.20 11.17", "Ta 1.26 1.63 11.45", "N 3.34 2.25 11.90", "Ta 0.15 4.23 12.31", "N 2.33 5.04 12.69", "Ta 3.33 0.40 13.04", "N 1.28 0.78 13.44", "Ta 1.15 2.43 14.55", "Ta 1.34 5.40 14.59", "N 3.26 1.90 14.96", "N 3.90 5.67 15.82", "Ta 3.05 3.71 16.08", "N 1.00 3.02 16.62", "Ta 3.98 1.02 16.84", "N 1.94 0.46 17.49", "Ta 0.89 5.02 17.65", "N 2.94 4.34 18.20", "Ta 1.91 2.37 18.47", "N 3.96 1.71 18.99", "Ta 2.88 6.30 19.27", "N 0.83 5.64 19.81", "Ta 3.93 3.67 20.07", "N 1.87 3.01 20.60", "Ta 0.85 1.04 20.87", "N 2.92 0.39 21.40", "Ta 1.83 4.96 21.67", "N 3.89 4.30 22.20", "Ta 2.88 2.34 22.47", "N 0.81 1.68 23.00", "Ta 3.85 6.26 23.27", "N 1.79 5.59 23.80", "Ta 0.77 3.64 24.08", "N 2.84 2.96 24.63", "Ta 1.83 1.00 24.88", "N 3.90 0.34 25.39", "Ta 2.78 4.92 25.68", "N 0.70 4.29 26.12", "Ta 3.89 2.31 26.53", "N 1.72 1.50 26.91", "Ta 0.71 6.14 27.26", "N 2.76 5.76 27.66"]}, "notes_on_the_results": {"doubts": ["In r²SCAN, PBEsol and RPBE the cleaved cell is spin-polarised."]}, "run_times": ["search for the boundary's low forms, on the learned potential NEP89 (in LAMMPS) and the learned potential PET-MAD, 4 runs: 788 to 1,103 s each on 16 vCPUs (AMD EPYC, Intel Xeon).", "r²SCAN relaxation of the bulk, in our DFT code (2 atoms): 33 s on 16 vCPUs (AMD EPYC).", "r²SCAN relaxation of one form of the boundary, with single points of it and of the perfect crystal, in our DFT code, 4 runs (36 to 120 atoms): 1,157 to 1,925 s each on 16 vCPUs (AMD EPYC, AMD EPYC 9755, Intel Xeon).", "r²SCAN single points of the bicrystal and the perfect crystal, in our DFT code, 2 runs (64 to 68 atoms): 1,031 to 1,161 s each on 16 vCPUs (AMD EPYC).", "search for the weakest cut, on the learned potential PET-MAD, 2 runs (68 to 136 atoms): 45 to 107 s each on 16 vCPUs (Intel Xeon).", "r²SCAN relaxation and single point of the cleaved cell, in our DFT code, in which at least one calculation stopped for want of memory, 2 runs (68 atoms): 1,157 to 2,326 s each on 16 vCPUs (Intel Xeon).", "r²SCAN relaxation and single point of the cleaved cell, in our DFT code, 3 runs (68 to 136 atoms): 179 to 672 s each on one H100.", "r²SCAN relaxation and single point of the cleaved cell, in our DFT code (68 atoms): 8,073 s on 32 vCPUs (Intel Xeon).", "search for the weakest cut, by annealing on broken bonds and then on the learned potential PET-MAD, 2 runs (68 to 136 atoms): 209 to 364 s each on 16 vCPUs (AMD EPYC).", "r²SCAN single point of the bicrystal, on the k-points of its wider cleaved cell, in our DFT code (68 atoms): 35 s on one H100.", "PBEsol relaxation of the bulk, in our DFT code (2 atoms): 27 s on 16 vCPUs (AMD EPYC).", "PBEsol single points of the bicrystal and the perfect crystal, in our DFT code (68 atoms): 799 s on 16 vCPUs (Intel Xeon).", "PBEsol single point of the cleaved cell, in our DFT code (136 atoms): 108 s on one H100.", "PBEsol single point of the bicrystal, on the k-points of its wider cleaved cell, in our DFT code (68 atoms): 25 s on one H100.", "RPBE relaxation of the bulk, in our DFT code (2 atoms): 26 s on 16 vCPUs (AMD EPYC).", "RPBE single points of the bicrystal and the perfect crystal, in our DFT code (68 atoms): 902 s on 16 vCPUs (Intel Xeon).", "RPBE single point of the cleaved cell, in our DFT code (136 atoms): 98 s on one H100.", "RPBE single point of the bicrystal, on the k-points of its wider cleaved cell, in our DFT code (68 atoms): 28 s on one H100.", "r²SCAN single points of the bicrystal and the perfect crystal, in our DFT code (120 atoms): 1,781 s on 32 vCPUs (AMD EPYC).", "search for the perfect crystal's weakest flat cut, on the learned potential PET-MAD (36 atoms): 24 s on 8 vCPUs (AMD EPYC).", "r²SCAN relaxation and single point of the cleaved cell, in our DFT code (36 atoms): 6,158 s on 16 vCPUs (Intel Xeon)."]}